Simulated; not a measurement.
{"material": "I4/mmm Pt₂Si(112) on R3m RbIO₃(11-20)", "family": "metals on semiconductors and insulators", "design": {"substrate": "RbIO3", "film": "Pt2Si", "fit": 1}, "method": "One abrupt interface between two stoichiometric slabs in vacuum, at 0 K, with the film strained to the substrate. Indices are on the axes of each space group's standard setting. Each crystal was relaxed beforehand in r²SCAN+rVV10 in VASP. The learned potential PET-MAD ranked its faces and endings, and with D3 chose the arrangement, and but for magnetic metals and some other magnets set the film's thinning and inner displacements and each slab's far face, which DFT holds as they are. r²SCAN+rVV10 in our DFT code (PAW, 480 eV, dipole correction) relaxed up to 6 Å on each side of the interface, and the same atoms of each slab alone, for up to three pairs of endings. The values are those of the pair with the highest work of separation less the cost of its two cuts, which is the potential's less what the bare slabs gain in DFT. Band edges are those of the unstrained bulk crystals in HSE06, plus any spin–orbit shift from r²SCAN in VASP, lined up by the atoms' potentials in each slab's middle, and followed to the interface along any field there.", "check_against_measurements": {"summary": "The barriers were compared with published measurements on 249 pairs, whatever face was measured and with a pair's two barriers related by its measured gap, and were 0.45 eV off for electrons and 0.53 for holes (root mean square), with the largest misses on wide gaps. Their differences between two substrates under one metal beat predicting none, though for electrons only narrowly without the gaps of over 5 eV, but those between two metals on one substrate didn't: they were 0.44 eV off against 0.38, though 70% of those measured at 0.2 eV or more had the right sign. The works were compared with those of 62 pairs, mostly from liquid drops on ceramics or glass and then raised by 28% (the median by which the solid metals' calculated surface energies exceed their liquids' measured surface tensions), and were 0.76 J/m² too high on average, most of all on nitrides, SiC and diamond, and their differences were worse than predicting none (1.04 against 0.54 J/m²). The dipole is unchecked. Where two metals' barriers were calculated to differ by 0.65 eV or more, the measured difference was typically a third of that, so a ranking of metals is the calculation's, and may not hold in real contacts. The 25 electron barriers that were calculated at 0.6 eV or less, with 1.5 eV or more for holes, were 0.5 eV too low on average. About a fifth of the library was added after this comparison: most of its magnets, ordered alloys and semimetals, every crystal of over 24 atoms, and those with Pr, Nd or a noble gas. Eleven electron barriers with those metals, seven of them Cr's, were then 0.77 eV off, or 0.43 without Cr on BN, which was 2.2 eV too low. Three more were stopped unfinished.", "properties": {"electron barrier": {"bar": "missed, with an error in a change of substrate of 0.63 eV, against a bar of 0.40 and 1.31 for predicting no change", "least_change_taken_as_resolved": "0.65 eV"}, "hole barrier": {"bar": "missed, with an error in a change of substrate of 0.80 eV, against a bar of 0.40 and 1.71 for predicting no change", "least_change_taken_as_resolved": "0.8 eV"}}, "failed": {"a barrier's change between two metals on one substrate": "an error of 0.44 eV, against a bar of 0.40 and 0.38 for predicting no change", "work of separation": "an error in a change of 1.04 J/m², against a bar of 0.45 and 0.54 for predicting no change"}}, "known_limit": "Against measurements of liquid metals on crystals with a gap, this method's works of separation did worse than predicting no change. They are those of ideal, clean faces, and can be many times the measured ones, above all on diamond, SiC and nitrides.", "warnings": ["Nothing tests how far the two crystals would react in time, or whether this interface could be grown. Other faces, endings or oxygen contents can give very different values."], "substrate": {"formula": "RbIO3", "space_group": "R3m", "lattice_lengths_A": [6.315, 6.315, 7.751], "face": "(11-20)", "cells_in_the_ending": 1, "outer_planes_before_relaxing": "O, RbIO at 1.4 Å, O at 2.8 Å", "on_the_relaxed_bare_face": "each element's outermost atom lies at a depth of 0.0 Å for O, 1.1 Å for I and 1.2 Å for Rb", "hse06_gap_eV": 3.59, "r2scan_rvv10_gap_without_spin_orbit_coupling_eV": 3.05, "spin_orbit_coupling_included": true, "bare_ionisation_energy_eV": 6.67, "bare_electron_affinity_eV": 3.09}, "film": {"formula": "Pt2Si", "space_group": "I4/mmm", "lattice_lengths_A": [3.938, 3.938, 5.954], "face": "(112)", "cells_in_the_ending": 1, "outer_planes_before_relaxing": "Pt₂Si, Pt₂Si at 2.0 Å", "on_the_relaxed_bare_face": "each element's outermost atom lies at a depth of 0.0 Å for Si and 0.1 Å for Pt", "note": "The lattice lengths are the unstrained crystal's, and the bare levels the strained film's.", "bare_work_function_eV": 5.4}, "fit": "4 cells of Pt₂Si(112) on 3 of RbIO₃(11-20), with [11-1] along [0001], in 84.8 Å² and 162 atoms; the film is strained by −1.8% and −4.9% in the plane and +3.7% along its normal", "values": {"electron_barrier_eV": 0.9, "hole_barrier_eV": 2.69, "work_of_separation_J_per_m2": 0.61, "shortest_distance_across_A": 1.75, "interface_dipole_eV": 1.42}, "standard_errors": {}, "definitions": {"electron_barrier_eV": "The substrate's conduction edge less the Fermi level.", "hole_barrier_eV": "The Fermi level less the substrate's valence edge.", "work_of_separation_J_per_m2": "The energy to part the interface into two relaxed slabs, with the film still strained.", "shortest_distance_across_A": "The shortest distance between an atom of the substrate and one of the film.", "interface_dipole_eV": "How far joining raises the film's levels against the substrate's, from where a common vacuum level puts them."}, "search": ["the learned potential PET-MAD, with D3's dispersion, relaxed 32 placings, and has a work of separation of 0.78 J/m² for this one", "RbIO₃ ends, before relaxing and in one cell of its face, in O, RbIO at 1.4 Å, O at 2.8 Å", "Pt₂Si ends, before relaxing and in one cell of its face, in Pt₂Si, Pt₂Si at 2.0 Å"], "other_endings": [], "bonding": "shortest distance across 1.75 Å (Si–O, the film's atom first); contacts within 1.17 times their covalent radii and 0.7 Å of both atoms' shortest: Si–O 2.4 per nm² at 1.75 Å, Pt–O 1.2 per nm² at 2.33 Å, Pt–I 1.2 per nm² at 3.15 Å, Pt–Rb 4.7 per nm² at 3.65–3.87 Å", "structure": {"cell_A": [[4.482, 6.324, 0.0], [-8.924, 6.324, 0.0], [0.0, 0.0, 44.8]], "symbols": "O Rb I O O O Rb I O O O Rb I O O O Rb I O O O Rb I O O O Rb I O O O Rb I O O O Rb I O O O Rb I O O O Rb I O O O Rb I O O O Rb I O O O Rb I O O O Rb I O O O Rb I O O O Rb I O O O Rb I O O O Rb I O O Pt Pt Si Pt Pt Si Pt Pt Si Pt Pt Si Pt Pt Si Pt Pt Si Pt Pt Si Pt Pt Si Pt Pt Si Pt Pt Si Pt Pt Si Pt Pt Si Pt Pt Si Pt Pt Si Pt Pt Si Pt Pt Si Pt Pt Si Pt Pt Si Pt Pt Si Pt Pt Si Pt Pt Si Pt Pt Si Pt Pt Si Pt Pt Si", "substrate_atoms": 90, "positions_from_the_learned_potential_A": [[-2.18, 8.06, 7.11], [-4.42, 9.55, 8.32], [-2.13, 6.6, 8.17], [-4.8, 6.24, 8.23], [-2.36, 7.41, 9.79], [-2.29, 10.67, 9.96], [-4.49, 6.26, 11.4], [-2.16, 9.54, 11.39], [-0.34, 9.31, 11.39], [-2.31, 10.73, 12.78], [-2.31, 7.57, 13.17], [-4.45, 9.49, 14.55], [-2.17, 6.4, 14.55], [-4.83, 6.19, 14.55], [-2.31, 7.57, 15.93], [-2.31, 10.73, 16.33], [-4.45, 6.32, 17.71], [-2.16, 9.56, 17.71], [-0.36, 9.35, 17.71], [-2.31, 10.73, 19.09], [-2.31, 7.57, 19.49], [-4.48, 9.42, 20.73], [-2.17, 6.35, 20.85], [-4.82, 6.14, 20.85], [-2.37, 7.45, 22.32], [-2.33, 10.47, 22.42], [-4.57, 6.29, 23.86], [-2.11, 9.38, 23.88], [-0.3, 9.08, 23.76], [-2.07, 10.84, 25.06], [-6.65, 8.06, 7.11], [0.04, 3.22, 8.32], [-6.6, 6.6, 8.17], [4.14, 6.24, 8.23], [-6.83, 7.41, 9.79], [2.16, 4.35, 9.96], [-4.47, 12.59, 11.4], [-6.63, 9.54, 11.39], [-4.8, 9.31, 11.39], [2.15, 4.41, 12.78], [-6.78, 7.57, 13.17], [0.01, 3.16, 14.55], [-6.63, 6.4, 14.55], [4.11, 6.19, 14.55], [-6.78, 7.57, 15.93], [2.15, 4.41, 16.33], [0.0, 0.0, 17.71], [2.3, 3.24, 17.71], [-4.82, 9.35, 17.71], [2.15, 4.41, 19.09], [-6.78, 7.57, 19.49], [-0.06, 3.1, 20.78], [-6.64, 6.35, 20.84], [4.13, 6.12, 20.85], [-6.78, 7.5, 22.3], [1.96, 4.17, 22.49], [-8.77, 6.28, 23.85], [-6.53, 9.48, 23.95], [-4.74, 9.28, 23.67], [2.57, 4.84, 24.97], [-2.19, 1.74, 7.11], [-4.43, 3.22, 8.32], [2.34, 6.6, 8.17], [-0.33, 6.24, 8.23], [2.11, 7.41, 9.79], [-2.3, 4.35, 9.96], [-0.02, 6.26, 11.4], [-2.17, 3.22, 11.39], [-0.35, 2.99, 11.39], [-2.32, 4.41, 12.78], [2.16, 7.57, 13.17], [-4.46, 3.16, 14.55], [2.3, 6.4, 14.55], [-0.36, 6.19, 14.55], [2.16, 7.57, 15.93], [-2.32, 4.41, 16.33], [0.01, 6.32, 17.71], [-2.17, 3.24, 17.71], [-0.37, 3.03, 17.71], [-2.32, 4.41, 19.09], [2.16, 7.57, 19.49], [0.02, 9.41, 20.76], [2.3, 6.36, 20.86], [-0.35, 6.15, 20.9], [2.22, 7.48, 22.34], [-2.41, 4.18, 22.63], [0.04, 6.13, 24.03], [-2.28, 3.1, 24.1], [-0.47, 3.16, 24.31], [-2.71, 4.68, 25.26], [-4.93, 10.15, 37.61], [-2.69, 8.56, 37.62], [-4.93, 7.78, 37.69], [-3.82, 7.02, 35.53], [-6.03, 8.58, 35.53], [2.89, 4.64, 35.63], [-4.91, 10.22, 33.47], [-2.64, 8.62, 33.47], [-4.89, 7.84, 33.48], [-3.79, 7.07, 31.39], [-5.97, 8.64, 31.4], [2.94, 4.7, 31.37], [-4.89, 10.24, 29.34], [-2.61, 8.69, 29.34], [-4.86, 7.87, 29.22], [-3.72, 7.05, 27.27], [-5.98, 8.72, 27.2], [2.88, 4.76, 26.66], [-0.47, 6.98, 37.61], [1.77, 5.4, 37.62], [-0.47, 4.61, 37.69], [0.64, 3.86, 35.53], [-1.56, 5.42, 35.53], [-1.57, 7.8, 35.63], [-0.45, 7.06, 33.47], [1.82, 5.46, 33.47], [-0.43, 4.68, 33.48], [0.69, 3.93, 31.41], [-1.52, 5.48, 31.4], [-1.53, 7.87, 31.4], [-0.4, 7.15, 29.4], [1.87, 5.53, 29.35], [-0.38, 4.74, 29.32], [0.74, 3.97, 27.35], [-1.35, 5.69, 27.34], [-1.6, 8.1, 27.23], [-7.17, 6.98, 37.61], [-4.93, 5.4, 37.62], [-2.69, 10.94, 37.69], [-1.58, 10.18, 35.53], [-3.78, 11.75, 35.53], [0.65, 1.48, 35.63], [-7.15, 7.06, 33.47], [-4.88, 5.46, 33.47], [-2.65, 11.0, 33.48], [-1.54, 10.25, 31.4], [-3.74, 11.8, 31.39], [0.7, 1.53, 31.39], [-7.1, 7.1, 29.35], [-4.86, 5.48, 29.32], [-2.62, 11.04, 29.22], [-5.9, 4.25, 27.11], [-3.87, 11.86, 27.35], [0.69, 1.58, 27.25], [-2.71, 3.82, 37.61], [-0.47, 2.24, 37.62], [1.77, 7.78, 37.69], [2.88, 7.02, 35.53], [0.68, 8.58, 35.53], [-3.81, 4.64, 35.63], [-2.69, 3.9, 33.47], [-0.42, 2.29, 33.47], [1.81, 7.84, 33.48], [2.93, 7.09, 31.41], [0.74, 8.66, 31.4], [-3.76, 4.7, 31.35], [-2.64, 3.98, 29.25], [-0.41, 2.34, 29.37], [1.83, 7.91, 29.25], [2.89, 7.11, 27.23], [0.67, 8.71, 27.27], [-3.49, 4.68, 26.82]], "relaxed_positions_A": [[-2.18, 8.06, 7.11], [-4.42, 9.55, 8.32], [-2.13, 6.6, 8.17], [-4.8, 6.24, 8.23], [-2.36, 7.41, 9.79], [-2.29, 10.67, 9.96], [-4.49, 6.26, 11.4], [-2.16, 9.54, 11.39], [-0.34, 9.31, 11.39], [-2.31, 10.73, 12.78], [-2.31, 7.57, 13.17], [-4.45, 9.49, 14.55], [-2.17, 6.4, 14.55], [-4.83, 6.19, 14.55], [-2.31, 7.57, 15.93], [-2.31, 10.73, 16.33], [-4.45, 6.32, 17.71], [-2.16, 9.56, 17.71], [-0.36, 9.35, 17.71], [-2.31, 10.73, 19.09], [-2.31, 7.57, 19.49], [-4.48, 9.48, 20.8], [-2.17, 6.4, 20.88], [-4.82, 6.17, 20.84], [-2.37, 7.54, 22.29], [-2.3, 10.59, 22.46], [-4.59, 6.6, 23.88], [-2.08, 9.62, 23.98], [-0.32, 9.21, 23.79], [-1.99, 11.07, 25.08], [-6.65, 8.06, 7.11], [0.04, 3.22, 8.32], [-6.6, 6.6, 8.17], [4.14, 6.24, 8.23], [-6.83, 7.41, 9.79], [2.16, 4.35, 9.96], [-4.47, 12.59, 11.4], [-6.63, 9.54, 11.39], [-4.8, 9.31, 11.39], [2.15, 4.41, 12.78], [-6.78, 7.57, 13.17], [0.01, 3.16, 14.55], [-6.63, 6.4, 14.55], [4.11, 6.19, 14.55], [-6.78, 7.57, 15.93], [2.15, 4.41, 16.33], [0.0, 0.0, 17.71], [2.3, 3.24, 17.71], [-4.82, 9.35, 17.71], [2.15, 4.41, 19.09], [-6.78, 7.57, 19.49], [0.01, 3.18, 20.91], [-6.62, 6.4, 20.86], [4.12, 6.18, 20.86], [-6.73, 7.6, 22.23], [2.02, 4.4, 22.68], [-8.69, 6.57, 23.89], [-6.41, 9.78, 24.18], [-4.69, 9.51, 23.69], [2.7, 5.17, 25.07], [-2.19, 1.74, 7.11], [-4.43, 3.22, 8.32], [2.34, 6.6, 8.17], [-0.33, 6.24, 8.23], [2.11, 7.41, 9.79], [-2.3, 4.35, 9.96], [-0.02, 6.26, 11.4], [-2.17, 3.22, 11.39], [-0.35, 2.99, 11.39], [-2.32, 4.41, 12.78], [2.16, 7.57, 13.17], [-4.46, 3.16, 14.55], [2.3, 6.4, 14.55], [-0.36, 6.19, 14.55], [2.16, 7.57, 15.93], [-2.32, 4.41, 16.33], [0.01, 6.32, 17.71], [-2.17, 3.24, 17.71], [-0.37, 3.03, 17.71], [-2.32, 4.41, 19.09], [2.16, 7.57, 19.49], [0.0, 9.44, 20.8], [2.31, 6.41, 20.9], [-0.37, 6.21, 20.91], [2.23, 7.57, 22.31], [-2.4, 4.2, 22.52], [0.04, 6.29, 24.12], [-2.3, 3.28, 24.08], [-0.51, 3.3, 24.25], [-2.79, 4.88, 25.03], [-4.64, 10.49, 37.72], [-2.4, 8.91, 37.73], [-4.64, 8.12, 37.8], [-3.53, 7.37, 35.64], [-5.73, 8.93, 35.64], [3.18, 4.99, 35.74], [-4.62, 10.57, 33.57], [-2.35, 8.96, 33.57], [-4.6, 8.19, 33.59], [-3.51, 7.43, 31.45], [-5.7, 8.96, 31.49], [3.22, 5.02, 31.47], [-4.65, 10.53, 29.43], [-2.35, 9.01, 29.37], [-4.59, 8.18, 29.24], [-3.49, 7.33, 27.28], [-5.72, 9.06, 27.17], [3.06, 5.14, 26.78], [-0.18, 7.33, 37.72], [2.06, 5.75, 37.73], [-0.18, 4.96, 37.8], [0.93, 4.2, 35.64], [-1.27, 5.77, 35.64], [-1.28, 8.15, 35.74], [-0.16, 7.41, 33.57], [2.11, 5.8, 33.57], [-0.14, 5.03, 33.59], [0.97, 4.25, 31.52], [-1.24, 5.82, 31.53], [-1.26, 8.21, 31.48], [-0.13, 7.45, 29.48], [2.14, 5.84, 29.44], [-0.13, 5.05, 29.49], [0.98, 4.26, 27.52], [-1.25, 5.87, 27.53], [-1.27, 8.27, 27.34], [-6.88, 7.33, 37.72], [-4.64, 5.75, 37.73], [-2.4, 11.28, 37.8], [-1.29, 10.53, 35.64], [-3.49, 12.09, 35.64], [0.94, 1.83, 35.74], [-6.86, 7.41, 33.57], [-4.59, 5.8, 33.57], [-2.36, 11.35, 33.59], [-1.27, 10.58, 31.48], [-3.45, 12.13, 31.48], [0.98, 1.86, 31.48], [-6.82, 7.43, 29.41], [-4.58, 5.8, 29.41], [-2.37, 11.36, 29.33], [-5.67, 4.44, 27.25], [-3.65, 12.15, 27.45], [0.98, 1.87, 27.36], [-2.42, 4.17, 37.72], [-0.18, 2.59, 37.73], [2.06, 8.12, 37.8], [3.17, 7.37, 35.64], [0.97, 8.93, 35.64], [-3.52, 4.99, 35.74], [-2.4, 4.25, 33.57], [-0.13, 2.64, 33.57], [2.1, 8.19, 33.59], [3.2, 7.41, 31.51], [1.01, 8.98, 31.51], [-3.5, 5.04, 31.48], [-2.39, 4.26, 29.46], [-0.14, 2.64, 29.47], [2.1, 8.21, 29.38], [3.17, 7.47, 27.32], [0.96, 9.04, 27.39], [-3.27, 4.95, 26.71]], "largest_force_eV_per_A": 0.061}, "run_times": ["structure search with the learned potential PET-MAD and D3 (162 atoms): 222 s on 16 vCPUs (Intel Xeon).", "r²SCAN+rVV10 potentials and edges of a bulk crystal in our DFT code (5 atoms): 5 s on 16 vCPUs (AMD EPYC).", "HSE06 band edges of a bulk crystal in our DFT code (5 atoms): 7 s on 16 vCPUs (AMD EPYC).", "r²SCAN+rVV10 relaxation of a slab in our DFT code, 3 runs (72 to 162 atoms): 53 to 855 s each on 16 vCPUs (AMD EPYC).", "r²SCAN+rVV10 single point of a slab in our DFT code, 3 runs (72 to 162 atoms): 95 to 776 s each on 16 vCPUs (AMD EPYC, Intel Xeon)."]}